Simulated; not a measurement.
{"series": "Slip in wurtzite GaP", "what_changes": "the fault or slip", "about": "These values are gathered from the members' own records, and the series may have further members that aren't given here. A pair of members is compared in the methods that have both. The methods disagree on it if two put it in opposite orders, each by more than any stated margin, and it's otherwise too close to tell if one is within that margin. Signs are counted likewise. A percentage is null where the mean size is within the margin. Agreement between methods doesn't show that they're right.", "quantities": [{"quantity": "the highest energy on the straight path, in mJ/m²", "methods_and_checks": ["r²SCAN relaxed a member in the DFT code, with plane waves and PAW, and any other functional is a single point on that structure, scaled to its own volume but for HSE06 and TASK. The energy of slip hasn't been checked against measurements."], "members": [{"member": "slip by 1/3[-1 -1 2 3] on (1 1 -2 2)", "r2SCAN": 2131.0, "HSE06": 2139.0, "PBEsol": 2028.0, "LDA": 2129.0}, {"member": "slip by 1/3[-1 2 -1 0] on (1 0 -1 0)", "r2SCAN": 1536.0, "HSE06": 1522.0, "PBEsol": 1373.0, "LDA": 1433.0}, {"member": "slip by 1/3[-1 2 -1 0] on (1 0 -1 0), between its closer planes", "r2SCAN": 2015.0, "HSE06": 2061.0, "PBEsol": 1977.0, "LDA": 2057.0}, {"member": "slip by 1/3[1 -1 0 0] on (0 0 0 1), in the glide set", "r2SCAN": 1408.0, "HSE06": 1430.0, "PBEsol": 1391.0, "LDA": 1455.0}, {"member": "slip by 1/3[2 -1 -1 0] on (0 0 0 1), in the shuffle set", "r2SCAN": 1613.0, "HSE06": 1606.0, "PBEsol": 1423.0, "LDA": 1486.0}, {"member": "slip by [0 0 0 1] on (1 0 -1 0)", "note": "In HSE06 the DFT code warned of excitonic_instability. That is a numerical caution on a cell with little or no gap, and not a finding.", "r2SCAN": 1848.0, "HSE06": 1975.0, "PBEsol": 1630.0, "LDA": 1662.0}], "agreement": {"margin": 5.0, "all methods": {"on_each_member's_sign": {"agree": 6, "disagree": 0}, "on_each_pair's_order": {"agree": 14, "disagree": 1}}, "HSE06 against r2SCAN": {"on_each_member's_sign": {"agree": 6, "disagree": 0}, "on_each_pair's_order": {"agree": 15, "disagree": 0}, "mean_difference": 30.3, "mean_absolute_difference_as_percent_of_the_mean_size": 2.1, "mean_absolute_difference_in_changes_between_members_as_percent_of_their_mean_size": 16.6}, "PBEsol against r2SCAN": {"on_each_member's_sign": {"agree": 6, "disagree": 0}, "on_each_pair's_order": {"agree": 14, "disagree": 1}, "mean_difference": -122.0, "mean_absolute_difference_as_percent_of_the_mean_size": 6.9, "mean_absolute_difference_in_changes_between_members_as_percent_of_their_mean_size": 28.8}, "LDA against r2SCAN": {"on_each_member's_sign": {"agree": 6, "disagree": 0}, "on_each_pair's_order": {"agree": 14, "disagree": 1}, "mean_difference": -54.8, "mean_absolute_difference_as_percent_of_the_mean_size": 4.8, "mean_absolute_difference_in_changes_between_members_as_percent_of_their_mean_size": 33.5}}}, {"quantity": "the highest energy on the path that relaxes sideways, in mJ/m²", "methods_and_checks": ["r²SCAN relaxed a member in the DFT code, with plane waves and PAW, and any other functional is a single point on that structure, scaled to its own volume but for HSE06 and TASK. The energy of slip hasn't been checked against measurements."], "members": [{"member": "slip by 1/3[-1 -1 2 3] on (1 1 -2 2)", "r2SCAN": 1988.0, "HSE06": 1988.0, "PBEsol": 1910.0, "LDA": 2017.0}, {"member": "slip by 1/3[-1 2 -1 0] on (1 0 -1 0)", "r2SCAN": 1342.0, "HSE06": 1330.0, "PBEsol": 1289.0, "LDA": 1374.0}, {"member": "slip by 1/3[-1 2 -1 0] on (1 0 -1 0), between its closer planes", "r2SCAN": 1782.0, "HSE06": 1820.0, "PBEsol": 1784.0, "LDA": 1864.0}, {"member": "slip by 1/3[2 -1 -1 0] on (0 0 0 1), in the shuffle set", "r2SCAN": 1496.0, "HSE06": 1488.0, "PBEsol": 1306.0, "LDA": 1364.0}], "agreement": {"margin": 5.0, "all methods": {"on_each_member's_sign": {"agree": 4, "disagree": 0}, "on_each_pair's_order": {"agree": 5, "disagree": 1}}, "HSE06 against r2SCAN": {"on_each_member's_sign": {"agree": 4, "disagree": 0}, "on_each_pair's_order": {"agree": 6, "disagree": 0}, "mean_difference": 4.5, "mean_absolute_difference_as_percent_of_the_mean_size": 0.9, "mean_absolute_difference_in_changes_between_members_as_percent_of_their_mean_size": 7.1}, "PBEsol against r2SCAN": {"on_each_member's_sign": {"agree": 4, "disagree": 0}, "on_each_pair's_order": {"agree": 6, "disagree": 0}, "mean_difference": -79.8, "mean_absolute_difference_as_percent_of_the_mean_size": 4.9, "mean_absolute_difference_in_changes_between_members_as_percent_of_their_mean_size": 27.0}, "LDA against r2SCAN": {"on_each_member's_sign": {"agree": 4, "disagree": 0}, "on_each_pair's_order": {"agree": 5, "disagree": 1}, "mean_difference": 2.75, "mean_absolute_difference_as_percent_of_the_mean_size": 4.2, "mean_absolute_difference_in_changes_between_members_as_percent_of_their_mean_size": 29.0}}}]}